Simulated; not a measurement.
{"title": "A molecule breaks one of a surface atom's bonds (the etchant: I₂; the proton's relay: none; the surface: Si(110), with one H on each top Si atom; the site: 1; the bond: to *Si (a back bond); the atom's end groups: I₃; the atom's bonds to the solid: 1; the earlier steps: 2 × HI)", "sort": "a molecule breaks one of a surface atom's bonds", "series": [{"series": "A molecule breaks one of a surface atom's bonds (the proton's relay: none; the surface: Si(110), with one H on each top Si atom; the site: 1; the bond: to *Si (a back bond); the atom's end groups: I₃; the atom's bonds to the solid: 1; the earlier steps: 2 × HI)", "what_changes": "the etchant", "here": "I₂"}, {"series": "A molecule breaks one of a surface atom's bonds (the etchant: I₂; the proton's relay: none; the atom's end groups: I₃; the atom's bonds to the solid: 1; the earlier steps: 2 × HI; the kind of bond: one to the solid)", "what_changes": "the surface and its site", "here": "Si(110), with one H on each top Si atom; site 1; (*Si)SiI₃; bond to *Si (a back bond)"}, {"series": "A molecule breaks one of a surface atom's bonds (the etchant: I₂; the proton's relay: none; the surface: Si(110), with one H on each top Si atom; the site: 1; the atom's end groups at first: I; the kind of bond: one to the solid; the earlier steps' gas: HI)", "what_changes": "the number of earlier steps on that atom, and where an atom has unlike bonds the one that breaks", "here": "2, (*Si)SiI₃, bond to *Si (a back bond)"}, {"series": "A molecule breaks one of a surface atom's bonds (the etchant: X₂; the proton's relay: none; the surface: Si(110), with one H on each top Si atom; the site: 1; the bond: to *Si (a back bond); the atom's end groups: X₃; the atom's bonds to the solid: 1; the earlier steps: 2 × HX)", "what_changes": "the halogen X", "here": "I"}], "method": "The structures were to be converged with r²SCAN+rVV10 on a slab, in VASP 6.6.1, after any search for them with a learned potential.", "no_result": "The step wasn't searched, since the product of the earlier step (*Si)(*SiH)SiI₂ + HI(g) → (*Si)SiI₃ + *SiH₂ rearranged as it relaxed. ", "run_times": ["r²SCAN+rVV10 relaxation in VASP, with the learned potential PET-MAD choosing the steps (84 atoms): 500 s on 16 vCPUs (AMD EPYC).", "r²SCAN+rVV10 single point in VASP, after a rough start in RPBE, 7 runs (84 to 88 atoms): 209 to 348 s each on 32 vCPUs (AMD EPYC, Intel Xeon).", "search for the lowest product with the learned potential PET-MAD and D3(BJ), 3 runs (86 to 88 atoms): 161 to 508 s each on 16 vCPUs (AMD EPYC).", "r²SCAN+rVV10 relaxation in VASP, with the learned potential PET-MAD choosing the steps, 6 runs (84 to 88 atoms): 265 to 1,036 s each on 32 vCPUs (AMD EPYC, Intel Xeon).", "r²SCAN+rVV10 relaxation of a molecule in VASP, with the learned potential PET-MAD choosing the steps (2 atoms): 52 s on 8 vCPUs (AMD EPYC).", "r²SCAN+rVV10 single point of a molecule in VASP, after a rough start in RPBE (2 atoms): 125 s on 8 vCPUs (AMD EPYC)."]}